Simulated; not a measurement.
{"series": "Adsorption of SiH4 on metals with adsorbed O", "what_changes": "the metal, with its usual cover of O", "about": "These values are gathered from the members' own records, and the series may have further members that aren't given here. A pair of members is compared in the methods that have both. The methods disagree on it if two put it in opposite orders, each by more than any stated margin, and it's otherwise too close to tell if one is within that margin. Signs are counted likewise. A percentage is null where the mean size is within the margin. Agreement between methods doesn't show that they're right.", "quantities": [{"quantity": "adsorption energy, in eV", "methods_and_checks": ["Plane-wave PAW DFT, with one adsorbate in a periodic slab's cell. A learned potential proposed the poses, r²SCAN+rVV10 relaxed the best, and the other functionals took its lowest structure, which they relaxed again on metals and left as it was elsewhere, so another form may be lower in them. Each value is for the lowest structure found in which the adsorbate stays whole, counted from the clean slab and the free adsorbate, and is negative for binding. A member that reacted in every start, or in effect in its lowest structure, is missing. Reactions weren't searched for and no barrier was calculated, so a member with no remark on a lower product may be only metastable too. Members can also differ in their cell, as each one's coverage shows, and unlike surfaces in their slab's thickness and in how fully they're ended."], "members": [{"member": "Mo(110), with half a layer of O in threefold hollows (2×1)", "note": "0.9 per nm²; H bonded to the surface's Mo at 1.98 Å; the search also met a lower product of a reaction, at -1.34 eV in r²SCAN+rVV10; its class is unchecked against measurements", "r²SCAN+rVV10": -0.43, "rev-vdW-DF2": -0.38, "vdW-DF2": -0.25, "RPBE": -0.02}, {"member": "Ir(111), with a quarter layer of O in fcc hollows (2×2)", "note": "1.0 per nm²; no bond to the surface; the search also met a lower product of a reaction, at -2.61 eV in r²SCAN+rVV10; its class is unchecked against measurements; its own record has a doubt", "r²SCAN+rVV10": -0.31, "vdW-DF2": -0.42}, {"member": "Pt(111), with a quarter layer of O in fcc hollows (2×2)", "note": "0.9 per nm²; no bond to the surface; the search also met a lower product of a reaction, at -3.95 eV in r²SCAN+rVV10; its class is unchecked against measurements", "r²SCAN+rVV10": -0.32, "rev-vdW-DF2": -0.25, "vdW-DF2": -0.35}], "agreement": {"margin": 0.05, "all methods": {"on_each_member's_sign": {"agree": 2, "disagree": 0, "too_close_to_tell": 1}, "on_each_pair's_order": {"agree": 0, "disagree": 2, "too_close_to_tell": 1}}, "vdW-DF2 against r²SCAN+rVV10": {"on_each_member's_sign": {"agree": 3, "disagree": 0}, "on_each_pair's_order": {"agree": 0, "disagree": 2, "too_close_to_tell": 1}, "mean_difference": 0.0133, "mean_absolute_difference_as_percent_of_the_mean_size": 30.2, "mean_absolute_difference_in_changes_between_members_as_percent_of_their_mean_size": 241.7}, "rev-vdW-DF2 against r²SCAN+rVV10": {"on_each_member's_sign": {"agree": 2, "disagree": 0}, "on_each_pair's_order": {"agree": 1, "disagree": 0}, "mean_difference": 0.06, "mean_absolute_difference_as_percent_of_the_mean_size": 16.0, "mean_absolute_difference_in_changes_between_members_as_percent_of_their_mean_size": 18.2}}}]}